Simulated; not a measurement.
{"material": "Cmcm Al₂TiO₅(010) on F-43m GaAs(110)", "family": "junctions of semiconductors and insulators", "design": {"substrate": "GaAs", "film": "Al2TiO5", "fit": 1}, "method": "One abrupt interface between two stoichiometric slabs in vacuum, at 0 K, with the film strained to the substrate. Indices are on the axes of each space group's standard setting. Each crystal was relaxed beforehand in r²SCAN+rVV10 in VASP. The learned potential PET-MAD ranked its faces and endings, and with D3 chose the arrangement, and but for magnetic metals and some other magnets set the film's thinning and inner displacements and each slab's far face, which DFT holds as they are. r²SCAN+rVV10 in our DFT code (PAW, 480 eV, dipole correction) relaxed up to 6 Å on each side of the interface, and the same atoms of each slab alone, for up to three pairs of endings. The values are those of the pair with the highest work of separation less the cost of its two cuts, which is the potential's less what the bare slabs gain in DFT. Band edges are those of the unstrained bulk crystals in HSE06, plus any spin–orbit shift from r²SCAN in VASP, lined up by the atoms' potentials in each slab's middle, and followed to the interface along any field there.", "check_against_measurements": {"summary": "The valence offsets were compared with published measurements on 103 pairs, whatever face was measured, and the conduction offsets on 40, many of them derived from measured gaps. They were 0.91 and 0.93 eV off (root mean square). Half of the valence offsets were within 0.38 eV, but 19 missed by over 1 eV, and the worst by 3.9 eV. Sorted afterwards, those with a face that is said to be made neutral by a partly filled plane, or with a warning of a field, did no better than predicting no change, and those with a gap of over 6 eV were about 1.2 eV off. The work and the dipole are unchecked. About a fifth of the library was added after this comparison: most of its magnets, ordered alloys and semimetals, every crystal of over 24 atoms, and those with Pr, Nd or a noble gas.", "properties": {"valence offset": {"bar": "missed, with a mean error in a change of 0.92 eV, against a bar of 0.35 and 1.76 for predicting no change", "least_change_taken_as_resolved": "0.95 eV"}, "conduction offset": {"bar": "missed, with a mean error in a change of 0.70 eV, against a bar of 0.35 and 1.42 for predicting no change", "least_change_taken_as_resolved": "0.95 eV"}}}, "known_limit": "Our DFT code often warns that a k-mesh, which is shifted off Γ, lacks the crystal's symmetry. For 107 bulk crystals with that warning, the HSE06 gaps were within 0.1 eV of VASP's. Its effect on the slabs is untested.", "warnings": ["Nothing tests how far the two crystals would react in time, or whether this interface could be grown. Other faces, endings or oxygen contents can give very different values."], "caution": "Some of these results are doubtful; see the notes after them.", "substrate": {"formula": "GaAs", "space_group": "F-43m", "lattice_lengths_A": [5.65, 5.65, 5.65], "face": "(110)", "cells_in_the_ending": 1, "outer_planes_before_relaxing": "GaAs, GaAs at 2.0 Å", "on_the_relaxed_bare_face": "each element's outermost atom lies at a depth of 0.0 Å for As and 0.7 Å for Ga", "hse06_gap_eV": 1.31, "r2scan_rvv10_gap_without_spin_orbit_coupling_eV": 1.02, "spin_orbit_coupling_included": true, "bare_ionisation_energy_eV": 5.17, "bare_electron_affinity_eV": 3.86}, "film": {"formula": "Al2TiO5", "space_group": "Cmcm", "lattice_lengths_A": [3.59, 9.327, 9.641], "face": "(010)", "cells_in_the_ending": 1, "outer_planes_before_relaxing": "O₂, Al₂ at 0.9 Å, TiO₂ at 1.3 Å, O₂ at 1.9 Å", "on_the_relaxed_bare_face": "each element's outermost atom lies at a depth of 0.0 Å for O, 1.0 Å for Al and 1.1 Å for Ti", "note": "The lattice lengths are the unstrained crystal's, and the bare levels the strained film's.", "hse06_gap_eV": 4.72, "r2scan_rvv10_gap_without_spin_orbit_coupling_eV": 3.43, "spin_orbit_coupling_included": false, "bare_ionisation_energy_eV": 9.2, "bare_electron_affinity_eV": 4.48}, "fit": "2 cells of Al₂TiO₅(010) on 3 of GaAs(110), with [100] along [1-1-2], in 67.7 Å² and 200 atoms; the film is strained by +1.5% and −3.6% in the plane and +1.3% along its normal", "values": {"valence_offset_eV": -3.7, "conduction_offset_eV": -0.28, "work_of_separation_J_per_m2": 0.25, "shortest_distance_across_A": 1.96, "interface_dipole_eV": 0.33, "alignment": "staggered (type II), with the lower conduction edge in Al₂TiO₅ and the higher valence edge in GaAs"}, "standard_errors": {}, "definitions": {"valence_offset_eV": "The film's valence edge less the substrate's.", "conduction_offset_eV": "The film's conduction edge less the substrate's.", "work_of_separation_J_per_m2": "The energy to part the interface into two relaxed slabs, with the film still strained.", "shortest_distance_across_A": "The shortest distance between an atom of the substrate and one of the film.", "interface_dipole_eV": "How far joining raises the film's levels against the substrate's, from where a common vacuum level puts them."}, "search": ["the learned potential PET-MAD, with D3's dispersion, relaxed 32 placings, and has a work of separation of 0.47 J/m² for this one", "GaAs ends, before relaxing and in one cell of its face, in GaAs, GaAs at 2.0 Å", "Al₂TiO₅ ends, before relaxing and in one cell of its face, in O₂, Al₂ at 0.9 Å, TiO₂ at 1.3 Å, O₂ at 1.9 Å"], "other_endings": [], "bonding": "shortest distance across 1.96 Å (O–Ga, the film's atom first); contacts within 1.17 times their covalent radii and 0.7 Å of both atoms' shortest: O–Ga 3.0 per nm² at 1.96–1.97 Å, Al–As 1.5 per nm² at 2.77 Å", "structure": {"cell_A": [[3.995, 5.65, 0.0], [-7.99, 5.65, 0.0], [0.0, 0.0, 56.0]], "symbols": "Ga As Ga As Ga As Ga As Ga As Ga As Ga As Ga As Ga As Ga As Ga As Ga As Ga As Ga As Ga As Ga As Ga As Ga As Ga As Ga As Ga As Ga As Ga As Ga As Ga As Ga As Ga As Ga As Ga As Ga As Ga As Ga As Ga As Ga As Ga As Ga As O O Al Al Ti O O O O O O Ti Al Al O O O O Al Al Ti O O O O O O Ti Al Al O O O O Al Al Ti O O O O O O Ti Al Al O O O O Al Al Ti O O O O O O Ti Al Al O O O O Al Al Ti O O O O O O Ti Al Al O O O O Al Al Ti O O O O O O Ti Al Al O O O O Al Al Ti O O O O O O Ti Al Al O O O O Al Al Ti O O O O O O Ti Al Al O O", "substrate_atoms": 72, "positions_from_the_learned_potential_A": [[-2.0, 8.07, 7.63], [-4.0, 6.88, 6.97], [-4.0, 5.66, 9.12], [-6.0, 4.25, 9.22], [-2.0, 8.46, 11.22], [-4.0, 7.04, 11.18], [-3.99, 5.65, 13.2], [-5.99, 4.24, 13.2], [-2.0, 8.47, 15.2], [-3.99, 7.06, 15.2], [-3.99, 5.65, 17.19], [-5.99, 4.24, 17.19], [-2.0, 8.47, 19.19], [-3.99, 7.06, 19.19], [-3.99, 5.65, 21.19], [-5.99, 4.24, 21.19], [-2.0, 8.47, 23.19], [-3.99, 7.06, 23.19], [-3.97, 5.61, 25.11], [-5.98, 4.24, 25.2], [-1.93, 8.51, 27.22], [-3.96, 7.15, 27.03], [-4.08, 5.42, 28.59], [-1.93, 9.76, 29.34], [-6.0, 8.07, 7.63], [-0.01, 1.23, 6.97], [-0.0, 0.01, 9.12], [1.99, 4.25, 9.22], [-5.99, 8.46, 11.22], [-0.0, 1.39, 11.18], [-7.99, 5.65, 13.2], [2.0, 4.24, 13.2], [2.0, 2.82, 15.2], [0.0, 1.41, 15.2], [0.0, 0.0, 17.19], [2.0, 4.24, 17.19], [2.0, 2.82, 19.19], [0.0, 1.41, 19.19], [-7.99, 5.65, 21.19], [2.0, 4.24, 21.19], [2.0, 2.82, 23.19], [0.0, 1.41, 23.19], [-7.97, 5.67, 25.19], [1.99, 4.29, 25.18], [-5.98, 8.41, 27.07], [-0.02, 1.47, 27.2], [-7.76, 5.65, 29.08], [2.15, 4.27, 29.0], [-2.0, 2.42, 7.63], [-0.01, 6.88, 6.97], [-0.0, 5.66, 9.12], [-2.0, 4.25, 9.22], [-2.0, 2.81, 11.22], [-0.0, 7.04, 11.18], [0.0, 5.65, 13.2], [-2.0, 4.24, 13.2], [-2.0, 2.82, 15.2], [0.0, 7.06, 15.2], [0.0, 5.65, 17.19], [-2.0, 4.24, 17.19], [-2.0, 2.82, 19.19], [0.0, 7.06, 19.19], [0.0, 5.65, 21.19], [-2.0, 4.24, 21.19], [-2.0, 2.82, 23.19], [0.0, 7.06, 23.19], [-0.04, 5.66, 25.19], [-2.0, 4.19, 25.2], [-2.08, 2.82, 27.23], [-0.02, 6.99, 27.27], [-0.09, 5.29, 29.05], [-2.23, 4.15, 29.25], [-3.54, 3.54, 49.03], [-5.86, 5.19, 49.03], [-7.04, 6.02, 48.0], [-2.37, 2.71, 47.99], [-2.71, 7.19, 48.0], [0.92, 6.74, 47.83], [-4.35, 10.47, 47.85], [1.28, 4.37, 47.19], [-1.71, 8.6, 47.0], [-3.2, 3.3, 46.45], [-6.21, 5.43, 46.47], [2.29, 5.78, 46.42], [-3.17, 9.63, 46.0], [-0.25, 7.57, 46.0], [1.19, 6.55, 45.17], [3.39, 5.0, 45.17], [-0.66, 7.86, 44.28], [-2.76, 9.34, 44.28], [-4.14, 10.32, 43.42], [0.72, 6.88, 43.42], [-1.71, 8.6, 43.0], [-0.17, 5.39, 42.93], [-5.25, 8.99, 42.93], [2.28, 5.78, 42.51], [-2.71, 7.19, 42.21], [-0.26, 7.57, 41.78], [-3.16, 9.63, 41.78], [1.29, 4.36, 41.72], [-4.27, 8.29, 41.29], [-1.14, 6.08, 41.29], [0.21, 5.09, 40.41], [2.37, 3.64, 40.41], [-3.63, 3.64, 39.58], [-5.78, 5.09, 39.58], [-7.14, 6.08, 38.7], [-2.27, 2.64, 38.69], [-2.71, 7.19, 38.27], [0.83, 6.8, 38.21], [-4.25, 10.4, 38.21], [1.29, 4.37, 37.78], [-1.71, 8.6, 37.48], [-3.25, 3.34, 37.06], [-6.16, 5.39, 37.06], [2.29, 5.78, 36.99], [-3.27, 9.71, 36.57], [-0.15, 7.5, 36.57], [1.23, 6.54, 35.71], [3.35, 5.02, 35.66], [-0.56, 7.86, 34.78], [-2.82, 9.32, 34.8], [-4.17, 10.32, 33.95], [0.84, 6.86, 34.05], [-1.68, 8.61, 33.55], [-0.16, 5.45, 33.49], [-5.32, 8.93, 33.39], [2.35, 5.71, 33.1], [-4.89, 4.5, 32.83], [-0.33, 7.77, 32.05], [-3.23, 9.56, 32.22], [1.2, 4.44, 32.24], [-4.49, 8.4, 31.84], [-1.13, 6.14, 32.06], [0.13, 5.35, 31.0], [2.26, 3.64, 30.83], [-1.54, 6.37, 49.03], [-3.87, 8.01, 49.03], [-5.04, 8.84, 48.0], [-0.37, 5.53, 47.99], [-4.7, 4.36, 48.0], [-1.07, 3.91, 47.83], [-6.35, 7.65, 47.85], [-0.72, 1.54, 47.19], [-3.71, 5.78, 47.0], [-1.2, 6.12, 46.45], [-4.22, 8.26, 46.47], [0.29, 2.95, 46.42], [-5.17, 6.81, 46.0], [-2.25, 4.74, 46.0], [-0.81, 3.73, 45.17], [1.39, 2.17, 45.17], [-2.65, 5.03, 44.28], [-4.76, 6.52, 44.28], [-6.14, 7.5, 43.42], [-1.27, 4.06, 43.42], [-3.71, 5.77, 43.0], [-2.16, 2.57, 42.93], [-7.25, 6.16, 42.93], [0.29, 2.95, 42.51], [-4.7, 4.36, 42.21], [-2.25, 4.75, 41.78], [-5.16, 6.8, 41.78], [-0.71, 1.54, 41.72], [-6.27, 5.47, 41.29], [-3.14, 3.26, 41.29], [-1.79, 2.26, 40.41], [0.37, 0.81, 40.41], [-1.63, 6.46, 39.58], [-3.79, 7.91, 39.58], [-5.14, 8.91, 38.7], [-0.28, 5.47, 38.69], [-4.71, 4.36, 38.27], [-1.16, 3.98, 38.21], [-6.25, 7.57, 38.21], [-0.71, 1.54, 37.78], [-3.71, 5.77, 37.48], [-1.25, 6.16, 37.06], [-4.16, 8.21, 37.06], [0.29, 2.95, 36.99], [-5.27, 6.88, 36.57], [-2.14, 4.67, 36.57], [-0.77, 3.7, 35.66], [1.34, 2.18, 35.71], [-2.65, 4.97, 34.81], [-4.79, 6.62, 34.75], [-6.26, 7.55, 34.04], [-1.28, 4.0, 33.96], [-3.71, 5.77, 33.55], [-2.14, 2.5, 33.4], [-7.13, 6.13, 33.4], [0.24, 2.97, 33.01], [-2.54, 7.08, 32.82], [-2.24, 4.68, 32.26], [-4.93, 6.73, 31.89], [-0.65, 1.44, 32.17], [-6.21, 5.43, 31.87], [-2.88, 3.08, 31.67], [-1.77, 1.89, 30.93], [-7.48, 6.3, 30.88]], "relaxed_positions_A": [[-2.0, 8.07, 7.63], [-4.0, 6.88, 6.97], [-4.0, 5.66, 9.12], [-6.0, 4.25, 9.22], [-2.0, 8.46, 11.22], [-4.0, 7.04, 11.18], [-3.99, 5.65, 13.2], [-5.99, 4.24, 13.2], [-2.0, 8.47, 15.2], [-3.99, 7.06, 15.2], [-3.99, 5.65, 17.19], [-5.99, 4.24, 17.19], [-2.0, 8.47, 19.19], [-3.99, 7.06, 19.19], [-3.99, 5.65, 21.19], [-5.99, 4.24, 21.19], [-2.0, 8.47, 23.19], [-3.99, 7.06, 23.19], [-3.97, 5.61, 25.14], [-6.01, 4.26, 25.2], [-1.94, 8.5, 27.2], [-3.99, 7.17, 27.06], [-4.11, 5.42, 28.64], [-1.93, 9.73, 29.38], [-6.0, 8.07, 7.63], [-0.01, 1.23, 6.97], [-0.0, 0.01, 9.12], [1.99, 4.25, 9.22], [-5.99, 8.46, 11.22], [-0.0, 1.39, 11.18], [-7.99, 5.65, 13.2], [2.0, 4.24, 13.2], [2.0, 2.82, 15.2], [0.0, 1.41, 15.2], [0.0, 0.0, 17.19], [2.0, 4.24, 17.19], [2.0, 2.82, 19.19], [0.0, 1.41, 19.19], [-7.99, 5.65, 21.19], [2.0, 4.24, 21.19], [2.0, 2.82, 23.19], [0.0, 1.41, 23.19], [-8.0, 5.71, 25.23], [1.99, 4.29, 25.09], [-6.0, 8.51, 27.02], [0.03, 1.48, 27.26], [-7.77, 5.63, 29.19], [2.13, 4.59, 28.59], [-2.0, 2.42, 7.63], [-0.01, 6.88, 6.97], [-0.0, 5.66, 9.12], [-2.0, 4.25, 9.22], [-2.0, 2.81, 11.22], [-0.0, 7.04, 11.18], [0.0, 5.65, 13.2], [-2.0, 4.24, 13.2], [-2.0, 2.82, 15.2], [0.0, 7.06, 15.2], [0.0, 5.65, 17.19], [-2.0, 4.24, 17.19], [-2.0, 2.82, 19.19], [0.0, 7.06, 19.19], [0.0, 5.65, 21.19], [-2.0, 4.24, 21.19], [-2.0, 2.82, 23.19], [0.0, 7.06, 23.19], [-0.03, 5.66, 25.22], [-2.0, 4.17, 25.24], [-2.07, 2.76, 27.27], [-0.06, 6.97, 27.31], [-0.06, 5.23, 29.15], [-2.25, 4.14, 29.32], [-3.45, 3.47, 49.16], [-5.78, 5.12, 49.17], [-6.96, 5.95, 48.14], [-2.28, 2.64, 48.13], [-2.62, 7.12, 48.14], [1.01, 6.67, 47.97], [-4.27, 10.4, 47.98], [1.36, 4.3, 47.33], [-1.62, 8.53, 47.13], [-3.11, 3.23, 46.59], [-6.13, 5.36, 46.6], [2.37, 5.71, 46.55], [-3.08, 9.57, 46.13], [-0.16, 7.5, 46.13], [1.27, 6.48, 45.3], [3.47, 4.93, 45.31], [-0.57, 7.79, 44.41], [-2.68, 9.28, 44.41], [-4.05, 10.25, 43.56], [0.81, 6.81, 43.56], [-1.62, 8.53, 43.13], [-0.08, 5.32, 43.07], [-5.17, 8.92, 43.07], [2.37, 5.71, 42.64], [-2.62, 7.12, 42.34], [-0.17, 7.51, 41.92], [-3.08, 9.56, 41.92], [1.37, 4.3, 41.85], [-4.19, 8.23, 41.43], [-1.06, 6.02, 41.43], [0.29, 5.02, 40.55], [2.45, 3.57, 40.55], [-3.54, 3.57, 39.72], [-5.7, 5.02, 39.72], [-7.05, 6.02, 38.83], [-2.19, 2.58, 38.83], [-2.62, 7.12, 38.41], [0.92, 6.74, 38.35], [-4.17, 10.33, 38.35], [1.37, 4.3, 37.92], [-1.62, 8.53, 37.62], [-3.17, 3.27, 37.2], [-6.07, 5.32, 37.2], [2.37, 5.71, 37.13], [-3.19, 9.64, 36.71], [-0.06, 7.43, 36.71], [1.31, 6.47, 35.85], [3.45, 4.97, 35.81], [-0.49, 7.82, 34.95], [-2.72, 9.27, 34.97], [-4.08, 10.25, 34.09], [0.89, 6.81, 34.16], [-1.6, 8.55, 33.68], [-0.11, 5.41, 33.66], [-5.18, 8.85, 33.64], [2.45, 5.63, 33.21], [-4.78, 4.41, 32.95], [-0.22, 7.68, 32.26], [-3.12, 9.48, 32.4], [1.31, 4.35, 32.28], [-4.42, 8.35, 32.04], [-1.04, 6.06, 32.2], [0.17, 5.28, 31.11], [2.35, 3.54, 31.12], [-1.46, 6.3, 49.16], [-3.78, 7.94, 49.17], [-4.96, 8.77, 48.14], [-0.28, 5.47, 48.13], [-4.62, 4.3, 48.14], [-0.99, 3.85, 47.97], [-6.26, 7.58, 47.98], [-0.63, 1.48, 47.33], [-3.62, 5.71, 47.13], [-1.12, 6.05, 46.59], [-4.13, 8.19, 46.6], [0.37, 2.88, 46.55], [-5.08, 6.74, 46.13], [-2.16, 4.67, 46.13], [-0.72, 3.66, 45.3], [1.48, 2.11, 45.31], [-2.57, 4.96, 44.41], [-4.67, 6.45, 44.41], [-6.05, 7.43, 43.56], [-1.19, 3.99, 43.56], [-3.62, 5.71, 43.13], [-2.08, 2.5, 43.07], [-7.16, 6.1, 43.07], [0.37, 2.89, 42.64], [-4.62, 4.3, 42.34], [-2.17, 4.68, 41.92], [-5.07, 6.74, 41.92], [-0.63, 1.47, 41.85], [-6.18, 5.4, 41.43], [-3.06, 3.19, 41.43], [-1.7, 2.2, 40.55], [0.45, 0.74, 40.55], [-1.54, 6.4, 39.72], [-3.7, 7.85, 39.72], [-5.05, 8.84, 38.83], [-0.19, 5.4, 38.83], [-4.62, 4.29, 38.41], [-1.08, 3.91, 38.35], [-6.16, 7.51, 38.35], [-0.63, 1.47, 37.92], [-3.62, 5.71, 37.62], [-1.17, 6.09, 37.2], [-4.08, 8.15, 37.2], [0.37, 2.89, 37.13], [-5.19, 6.81, 36.71], [-2.06, 4.6, 36.71], [-0.68, 3.63, 35.81], [1.41, 2.09, 35.85], [-2.57, 4.9, 34.97], [-4.7, 6.51, 34.93], [-6.15, 7.47, 34.18], [-1.18, 3.95, 34.09], [-3.63, 5.69, 33.68], [-2.05, 2.44, 33.56], [-7.04, 6.06, 33.55], [0.34, 2.9, 33.15], [-2.46, 7.01, 32.97], [-2.17, 4.62, 32.42], [-4.85, 6.66, 32.11], [-0.56, 1.39, 32.3], [-6.14, 5.36, 32.0], [-2.8, 3.04, 31.8], [-1.67, 1.89, 31.06], [-7.42, 6.22, 31.02]], "largest_force_eV_per_A": 0.073}, "notes_on_the_results": {"warnings": ["The joined cell has next to no gap in r²SCAN, so the offsets depend on how the states there are filled."]}, "run_times": ["structure search with the learned potential PET-MAD and D3 (200 atoms): 511 s on 16 vCPUs (AMD EPYC).", "r²SCAN+rVV10 potentials and edges of a bulk crystal in our DFT code, 2 runs (2 to 16 atoms): 7 to 9 s each on 16 vCPUs (AMD EPYC, Intel Xeon).", "HSE06 band edges of a bulk crystal in our DFT code, 2 runs (2 to 16 atoms): 11 s each on 16 vCPUs (AMD EPYC, Intel Xeon).", "r²SCAN+rVV10 relaxation of a slab in our DFT code, 3 runs (72 to 200 atoms): 46 to 1,634 s each on 16 vCPUs (AMD EPYC, Intel Xeon).", "r²SCAN+rVV10 single point of a slab in our DFT code, 3 runs (72 to 200 atoms): 52 to 275 s each on 16 vCPUs (AMD EPYC, Intel Xeon)."]}